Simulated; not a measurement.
{"formula": "Ta4MnSi3", "space_group": "I4/mcm", "property": "Bader charges", "method": {"name": "r²SCAN, with Bader's analysis of the density", "program": "our DFT code", "known_error": "In our tests on over 100 crystals, our DFT code's and VASP's mean charges of an element differed by 0.01 e in the median, and by about 0.3 e at most, in perchlorates, where our DFT code's match a calculation with all the electrons."}, "notes": ["A Bader charge is not an oxidation state: in a salt it's usually smaller, and in an alloy it also counts how the atoms share the space.", "Our own script averages the atoms' charges, and gives any maximum of the density on a bond between two like atoms of a non-metal or metalloid to those atoms.", "Electrons between the atoms, as in an electride, count as an atom's unless the density has a maximum there.", "The values leave out spin–orbit coupling.", "The remaining notes are on the crystal's structure and ground state.", "r²SCAN can give a metal moments that are too large, or that the real one lacks, and can choose the wrong order."], "caution": "The crystal's structure or ground state is in some doubt; see the notes after the results.", "structure": {"cell": {"a": 9.889, "c": 4.934}, "sites": [["Ta", "16k", 0.0809, 0.2179, 0], ["Mn", "4b", 0, 0.5, 0.25], ["Si", "4a", 0, 0, 0.25], ["Si", "8h", 0.1556, 0.6556, 0]], "relaxed_in": "r²SCAN", "starting_structure": "a guess, made by putting other elements into a known structure and scaling its cell"}, "values": {"mean_charges_e": {"Ta": 0.81, "Mn": 0.33, "Si": -1.19}, "mean_basin_volumes_Å3": {"Ta": 14.8, "Mn": 11.8, "Si": 16.5}}, "ground_state": {"method": "r²SCAN", "program": "our DFT code", "energy_above_hull_meV_per_atom": 48, "magnetic_order": "antiferromagnetic"}, "notes_on_the_results": {"notes": ["The remaining notes are on the crystal's structure and ground state.", "A non-collinear magnetic order, of which none was calculated, is likely to be lower.", "In its magnetic order, a distortion shifts atoms by up to 0.01 Å, which is averaged out in the structure that is given."]}, "run_times": {"this_property": ["Our DFT code, r²SCAN single point with Bader charges (64 atoms, 96 k-points, spin-polarised): 4.0 min on 16 vCPUs (AMD EPYC)."]}}